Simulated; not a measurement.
{"property": "segregation of a dopant, solute or vacancy to a planar fault", "host": "RuAl", "host_structure": "B2", "fault": "antiphase boundary on (1 1 0), with a shift of 1/2[1 -1 1]", "guest": "Mn on a site of Al", "series": ["Guests on sites of Al at the antiphase boundary on (1 1 0), with a shift of 1/2[1 -1 1] in B2 RuAl"], "definition": "A segregation energy is that of the cell with the guest at a site, less that with it at the reference, 11.6 Å from the fault's middle. A negative one means that the fault binds the guest. As the clean fault relaxed, its two sides moved 0.6 Å sideways from the ideal structure's.", "method": "r²SCAN, with plane waves and PAW, in a fixed periodic cell of 132 sites, in which the faults lie 23 Å apart and the guest 8.4 Å from its images. The learned potential PET-MAD, which knows no charge, relaxed 15 starts, with the guest or its neighbours pushed off each site. r²SCAN relaxed every atom, from each ideal site, keeping each start's symmetry. The plane waves faded out smoothly about a cutoff of 480 eV, with Gaussian smearing of 0.2 eV, and energies are taken to zero width. It was relaxed on 3×3×1 k-points, and its energy is on 9×8×2. The DFT code's search for lower electronic states ran on each final structure, on the coarser mesh, and included magnetic ones. PBEsol and RPBE repeated the main sites as single points on r²SCAN's structures, at 360 and 360 eV. The structures were scaled by 0.998 for PBEsol and 1.013 for RPBE, which brings the pure host to that functional's own volume. There is no spin–orbit coupling, and no vibration or temperature. Neighbours are listed out to 3.15 Å, or to 1.22 times the nearest one's distance if that is more.", "known_errors": "These segregation energies haven't been checked against measurements. Wider or longer cells, or denser k-meshes, moved the energies of ten substitutional solutes in nonmagnetic elemental metals by 0.005 eV (5%) on average, and at most by 0.02. Larger cells weren't tried in compounds. A search with three times the starts and no symmetry changed one of 13 cases drawn at random, none of them an interstitial, by over 0.01 eV. That was Ni in TiN, by 0.06, which can leave its site in several directions. A metal's expansion is an estimate, corrected by the finer mesh's stress and a guessed stiffness, and can differ by 0.05 Å from its relaxed structure's.", "segregation_energy_on_the_site_nearest_the_fault's_middle_eV": {"r2SCAN": 0.001, "PBEsol": 0.017, "RPBE": 0.025}, "agreement": "A method is within 0.01 of zero, so the sign is unsure. They span 0.024, or 167% of their mean size.", "sites": [{"height_ang": -1.13, "segregation_energy_eV": {"r2SCAN": 0.001, "PBEsol": 0.017, "RPBE": 0.025}, "r2SCAN": {"without_the_guest": {"neighbours_ang": "2 Ru at 2.525, 2 Ru at 2.578, 2 Ru at 2.598, 1 Ru at 2.761, 2 Al at 2.876, 1 Al at 2.922, 1 Al at 2.974, 2 Al at 2.983"}, "neighbours_ang": "2 Ru at 2.547, 2 Ru at 2.575, 2 Ru at 2.584, 1 Ru at 2.734, 1 Al at 2.788, 1 Al at 2.795, 3 Al at 2.982, 1 Al at 3.038", "move_off_the_site_ang": 0.08, "moment_muB": 3.2, "segregation_on_the_coarser_mesh_eV": 0.029}}, {"height_ang": -3.19, "segregation_energy_eV": {"r2SCAN": 0.099, "PBEsol": 0.106, "RPBE": 0.089}, "r2SCAN": {"without_the_guest": {"neighbours_ang": "2 Ru at 2.574, 4 Ru at 2.583, 2 Ru at 2.670, 1 Al at 2.922, 1 Al at 2.965, 2 Al at 2.976, 2 Al at 2.983"}, "neighbours_ang": "2 Ru at 2.546, 4 Ru at 2.575, 1 Ru at 2.684, 1 Ru at 2.690, 1 Al at 2.936, 2 Al at 2.963, 2 Al at 2.977, 1 Al at 2.981", "move_off_the_site_ang": 0.02, "moment_muB": 3.05, "segregation_on_the_coarser_mesh_eV": 0.121}}, {"height_ang": -5.28, "segregation_energy_eV": {"r2SCAN": 0.024}, "r2SCAN": {"without_the_guest": {"neighbours_ang": "4 Ru at 2.583, 4 Ru at 2.588, 1 Al at 2.965, 2 Al at 2.979, 3 Al at 2.984"}, "neighbours_ang": "6 Ru at 2.569, 2 Ru at 2.591, 5 Al at 2.976, 1 Al at 2.982", "move_off_the_site_ang": 0.02, "moment_muB": 2.97, "segregation_on_the_coarser_mesh_eV": 0.016}}, {"height_ang": -9.5, "segregation_energy_eV": {"r2SCAN": -0.003}, "r2SCAN": {"without_the_guest": {"neighbours_ang": "8 Ru at 2.583, 4 Al at 2.983, 2 Al at 2.987"}, "neighbours_ang": "7 Ru at 2.571, 1 Ru at 2.574, 4 Al at 2.981, 2 Al at 2.984", "move_off_the_site_ang": 0.0, "moment_muB": 2.96, "segregation_on_the_coarser_mesh_eV": -0.008}}, {"height_ang": -11.61, "role": "the reference", "stands_at_eV": 0.0, "r2SCAN": {"without_the_guest": {"neighbours_ang": "8 Ru at 2.584, 6 Al at 2.982"}, "neighbours_ang": "8 Ru at 2.571, 6 Al at 2.980", "move_off_the_site_ang": 0.0, "moment_muB": 2.96}}], "relaxation_volume_at_the_reference_from_the_cell's_pressure_r2SCAN_ang3": -0.2, "clean_fault_r2SCAN": {"energy_mJ_per_m2": 610, "expansion_along_the_normal_ang": 0.17, "volume_for_each_site_ang3": 13.37}, "perfect_crystal_r2SCAN": {"space_group": "Pm-3m (221)", "unstrained_cell_to_which_the_indices_refer": {"a_ang": 2.983, "b_ang": 2.983, "c_ang": 2.983, "alpha": 90.0, "beta": 90.0, "gamma": 90.0}, "bulk_modulus_at_fixed_shape_and_sites_GPa": 220}, "structures_r2SCAN": {"about": "The atoms are those nearest the guest, in Å from it, with z along the fault's normal.", "cell_ang": [[0.0, 8.438, 0.0], [-8.95, 0.0, 0.0], [-1.492, 0.559, 23.374]], "at_a_height_of_-1.13_ang": ["Mn 0.000 0.000 0.000", "Ru 1.465 -0.036 -2.082", "Ru -1.470 -0.036 -2.082", "Ru 1.497 2.093 0.054", "Ru -1.497 2.094 0.054", "Ru 1.479 -2.115 0.078", "Ru -1.484 -2.117 0.077", "Ru -0.007 -1.629 2.196", "Al 1.476 0.466 2.319", "Al -1.490 0.466 2.318", "Al 2.981 -0.006 -0.068", "Al -2.981 -0.004 -0.068", "Al -0.003 2.076 -2.144", "Al -0.002 -2.161 -2.135", "Ru -0.007 2.588 2.156", "Ru 2.976 -1.626 2.175", "Ru -2.990 -1.626 2.175", "Al -0.001 -4.220 -0.071", "Al 2.989 2.066 -2.151", "Al -2.992 2.065 -2.150", "Al -0.002 -0.036 -4.232", "Al 2.981 -2.147 -2.144", "Al -2.985 -2.147 -2.144", "Ru -0.006 0.502 4.367", "Ru 2.966 2.596 2.159", "Ru -2.982 2.595 2.160", "Al 1.476 -3.744 2.328", "Al -1.492 -3.744 2.329"], "at_the_reference": ["Mn 0.000 0.000 0.000", "Ru -1.484 -0.002 2.099", "Ru 1.484 0.002 -2.099", "Ru 1.486 -2.098 -0.001", "Ru 1.486 2.098 0.001", "Ru -1.486 -2.098 -0.001", "Ru -1.486 2.098 0.001", "Ru 1.489 -0.002 2.099", "Ru -1.489 0.002 -2.099", "Al 2.978 0.000 0.001", "Al -2.978 0.000 -0.001", "Al -0.002 -2.110 -2.105", "Al 0.002 2.110 2.105", "Al 0.001 -2.113 2.104", "Al -0.001 2.113 -2.104", "Al 2.984 -2.108 -2.106", "Al 2.982 2.111 -2.106", "Al -2.982 -2.111 2.106", "Al -2.984 2.108 2.106", "Al 0.000 4.219 0.000", "Al 2.987 2.108 2.107", "Al -2.987 -2.108 -2.107", "Al 0.002 0.000 4.220", "Al -0.002 0.000 -4.220", "Al 2.986 -2.111 2.106", "Al -2.986 2.111 -2.106"]}, "run_times": ["r²SCAN relaxation of the perfect crystal, in the DFT code (2 atoms): 15 s on 8 vCPUs (AMD EPYC).", "a search of a boundary's structures on the learned potential PET-MAD (22 atoms): 35 s on 16 vCPUs (Intel Xeon).", "r²SCAN relaxation of a fault, with single points of it and of the perfect crystal, in the DFT code (22 atoms): 581 s on 16 vCPUs (AMD EPYC).", "a search of a guest's sites and forms on the learned potential PET-MAD (132 atoms): 48 s on 16 vCPUs (AMD EPYC).", "r²SCAN runs of the wide cell without a guest, in the DFT code, 2 runs (132 atoms): 320 to 456 s each on 16 vCPUs (AMD EPYC).", "r²SCAN relaxation and single point of a guest at one site, in the DFT code, 5 runs (132 atoms): 1,059 to 1,242 s each on 32 vCPUs (AMD EPYC, Intel Xeon).", "PBEsol search for the perfect crystal's volume, in the DFT code (2 atoms): 6 s on 8 vCPUs (AMD EPYC).", "PBEsol single points on r²SCAN's structures, in the DFT code (132 atoms): 579 s on 16 vCPUs (AMD EPYC).", "PBEsol single points on r²SCAN's structures, in the DFT code, 2 runs (132 atoms): 475 to 577 s each on 32 vCPUs (AMD EPYC).", "RPBE search for the perfect crystal's volume, in the DFT code (2 atoms): 9 s on 8 vCPUs (AMD EPYC).", "RPBE single points on r²SCAN's structures, in the DFT code (132 atoms): 680 s on 16 vCPUs (AMD EPYC).", "RPBE single points on r²SCAN's structures, in the DFT code, 2 runs (132 atoms): 527 to 774 s each on 32 vCPUs (AMD EPYC)."]}